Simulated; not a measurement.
{"property": "local vibrational modes of a defect", "host": "4H-SiC", "formula": "SiC", "defect": "F on a site of C paired with a vacancy of C", "symbol": "F_C–v_C", "charge": "+2", "space_group_of_the_host": "P6_3mc", "series": ["Local modes of F on a site of C paired with another defect, in 4H-SiC", "Local modes of F_C–v_C in 4H-SiC, by charge", "Local modes of F_C–v_C(+2) across hosts"], "method": "Every value is calculated by DFT, and not measured, in the plane-wave PAW program VASP 6.6.1, and is in the meta-GGA r²SCAN unless it's under another method's name. The cell has 160 sites, on the lattice of r²SCAN in our DFT code, with one mean-value k-point, a cutoff of 500 eV and the PAW files C_GW_new, F_GW_new and Si. Its charge has a uniform background, and its forces no correction for that. Each run began with a rough one in PBEsol, from neutral atoms, whose mismatch in charge can set off a BRMIX warning there. The form and spin that it starts from were the lowest at this charge in HSE06, in a search of many sites, shapes and spins in our DFT code, on an earlier build, in which this charge is stable for some Fermi levels. That leaves out states whose carrier spreads into the host's bands. Such a search misses a lower form in about 4% of cases. r²SCAN relaxed that start, and moved the light atom (F#1) by ±0.02 Å along three axes. The other force constants began as the perfect supercell's in r²SCAN, with guessed springs for new bonds. Those that a local mode needs were then calculated, by further moves along it, until at least 95% of it lay along calculated moves. That analysis is by our own code. To compare methods, r²SCAN, the screened hybrid HSE06 and the GGAs PBEsol and RPBE were each set to relax the defect in a cell of 96 sites with one k-point, and to move one light atom there along its stiffest axis. All keep that one lattice. Each method's own would change its values. There is no dispersion term, spin–orbit coupling, temperature or zero-point expansion of the lattice.", "lab_check": "For modes of heavier atoms, r²SCAN passed a check against 45 measured lines in semiconductors, with none in an oxide. It found no mode for one. Its harmonic values of the rest were 2.0% off on average and 9% at worst, and its changes between defects in one host were 8% off, with the right sign in 269 of the 270 that were over 3%. HSE06 was about 2% off, and PBEsol and RPBE 3 to 4% too low. Over both H and heavier atoms, 45 isotope shifts were 4.6% off. Most of the measured lines were read in abstracts, reviews and tables, and no mode in a gap of the host's bands was among them.", "known_error": "Most defects' modes in such crystals differ by under 3% between this cell and a smaller one. But among those for which the smaller was given up, as here, they differed by up to 15%, and no cell larger than this one was tried. Harder PAW files at 950 eV changed 115 defects' modes by 0.5% on average and 7% at most. Moving every atom changed three defects' by at most 0.2%. A mode near a band's edge can count as local in one cell and not in another, and one can be missed if it's weakly localised, above all in a gap, or if it lies mostly on a displaced neighbour. Under 1,000 cm⁻¹ HSE06's values, which come from its forces, are now and then rough. ", "definitions": "A local mode here lies outside the perfect crystal's phonon bands (over 1% above their top, or in a gap and 2.5% clear of them), and has at least 30% of its kinetic energy on the light atoms and their neighbours. The defect's other atoms may have modes of their own, which are given apart, and only where they were calculated and lie over 2% above the bands. The point group is that of the atoms within about 3 Å of the defect, to 0.05 Å. Modes that it makes degenerate are given as one, at their mean, since the cell's shape and its k-points can split them, and can lower the point group too. Wavenumbers are harmonic unless they're called anharmonic, and are for each element's commonest isotope. Whether a mode shows in infrared absorption or Raman scattering isn't calculated. A light atom's force constants and own wavenumbers are with every other atom held, along its three principal axes, and aren't lines of a spectrum. Its quartiles are those of the wavenumbers among which its kinetic energy along that axis is shared once all atoms move. Inside the host's bands these are rough, since they rest mostly on the perfect crystal's force constants, and are no sharp lines. A small v is a vacancy.", "notes": ["A smaller cell, of 96 sites, was tried first and given up. A light atom's bond came out 2.5% off the search's."], "structure_in_r²SCAN": {"shape": "One F lies 0.37 Å from a 4-fold site of C, with 2 Si at 1.88 to 1.90 Å. A 4-fold site of C is empty, 3.39 Å from the F. Of the host's other atoms, these have drawn together: Si–Si from 3.08 to 2.35 Å.", "point_group": "C1", "atoms_Å": {"F#1": "0.000 0.000 0.000", "Si#2": "-1.404 -1.115 0.573", "Si#3": "0.269 1.793 0.583", "Si#4": "2.613 -0.933 0.383"}, "largest_force_left_eV/Å": 0.009}, "electrons_in_r²SCAN": {"net_spin_μB": 1, "least_gap_within_one_spin_at_the_k_point_eV": 1.09, "energies_of_other_net_spins_above_it_unrelaxed_with_96_sites_and_one_k_point_eV": {"3 μB": 1.55}}, "top_of_the_host's_phonon_bands_in_r²SCAN": "956 cm⁻¹, from the force constants of a perfect cell of 160 sites. Those lack the long-range field of the longest longitudinal optical waves, which may lie higher, or in a gap. Without that field a gap among the optical bands can also close, and a mode in it then isn't listed.", "local_modes": "In r²SCAN none was found about F#1, whose motion is shared among the host's own modes, or only weakly localised.", "light_atoms_in_r²SCAN": [{"atom": "F#1", "neighbours_Å": {"Si#2": 1.882, "Si#3": 1.904}, "angle_between_them_°": 125, "principal_axes": [{"axis": "-0.90 0.40 0.18", "force_constant_eV/Å²": 6.7, "own_wavenumber_cm⁻¹": 310, "quartiles_cm⁻¹": [250, 300, 340]}, {"axis": "0.09 -0.24 0.97", "force_constant_eV/Å²": 5.17, "own_wavenumber_cm⁻¹": 272, "quartiles_cm⁻¹": [220, 250, 290]}, {"axis": "0.43 0.89 0.18", "force_constant_eV/Å²": 4.15, "own_wavenumber_cm⁻¹": 244, "quartiles_cm⁻¹": [200, 200, 210]}]}], "own_wavenumber_of_F#1_along_its_stiffest_axis": {"by_method_with_96_sites_and_one_k_point_cm⁻¹": {"r²SCAN": 305, "HSE06": 307, "PBEsol": 283, "RPBE": 290}, "methods'_range_as_%_of_their_mean": 8.1}, "bonds_by_method_with_96_sites_and_one_k_point_Å": {"mean from F#1 to Si#2 and Si#3": {"r²SCAN": 1.908, "HSE06": 1.907, "PBEsol": 1.938, "RPBE": 1.953}}, "host_crystal": {"primitive_cell_Å": ["3.0779 0.0000 0.0000", "-1.5390 2.6655 0.0000", "0.0000 0.0000 10.0772"], "supercell_matrices": {"160 sites": [[0, 4, 0], [2, -1, -1], [-5, -2, 0]], "96 sites": [[4, 2, 0], [-2, 2, 0], [1, 2, 1]]}}, "run_times": ["r²SCAN relaxation, force constants and local modes, in VASP, in the small cell (95 atoms): 1,632 s on 16 vCPUs (AMD EPYC).", "r²SCAN relaxation, force constants and local modes, in VASP, in the main cell (159 atoms): 3,983 s on 16 vCPUs (AMD EPYC).", "r²SCAN relaxation and displacements, in VASP, in the small cell (95 atoms): 3,654 s on 16 vCPUs (Intel Xeon).", "HSE06 relaxation and displacements, in VASP, in the small cell (95 atoms): 1,587 s on 32 vCPUs (Intel Xeon).", "PBEsol relaxation and displacements, in VASP, in the small cell (95 atoms): 603 s on 16 vCPUs (Intel Xeon).", "RPBE relaxation and displacements, in VASP, in the small cell (95 atoms): 712 s on 16 vCPUs (AMD EPYC).", "r²SCAN single point at another spin, in VASP, in the small cell (95 atoms): 207 s on 16 vCPUs (AMD EPYC)."]}